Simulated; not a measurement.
{"reaction": "Pt(CH3)3Cp + SiCl2 → Pt(SiCl2CH3)(CH3)2Cp", "what": "Insertion in the gas: SiCl2 inserts into the Pt–CH3 bond.", "abbreviations": {"Cp": "cyclopentadienyl, C5H5"}, "about": "One reaction of two uncharged molecules in the gas. The first is a precursor for atomic layer or chemical vapour deposition, a fragment of one or the product of its earlier exchanges, and the other a co-reactant, etchant, by-product or radical that it may meet. Such reactions run where doses overlap, and are only analogues of those on a surface. The reaction was listed by rule, so the same pair may react faster in another way, and its molecules may never have been made. Each is taken as a monomer, though some, such as BH3 and many of Al's, dimerise. Formulas show which atoms are joined, and no multiple bonds.", "method": {"program": "PySCF 2.15.1, in Gaussian basis sets with density fitting. Elements beyond Kr have scalar-relativistic core potentials, and lighter ones no relativity.", "search": "The learned potential OrbMol-v2 searched each molecule's shapes, conformers and spins. It sought the path from random guesses with the bonds half made, and by drawing the free molecules together, and followed each saddle down on both sides. Isomers of one complex are taken to interconvert freely.", "structures": "The lowest few forms of each molecule and the lowest path's saddles were relaxed in ωB97X-D3(BJ), in def2-TZVP with def2-SVP on C and H. So were that path's intermediates, and the reactants' complex and the deepest one where the potential binds them by over 34 kJ/mol, in one whole spin. That functional also gave the harmonic vibrations (by finite differences), the dipoles, the Mayer bond orders and the Hirshfeld charges, whose free atoms are spherical, spin-restricted Hartree–Fock ones.", "energies": "Single points on those structures in def2-TZVPD, with no counterpoise correction. ωB97M-V is the main method, and each molecule has the spin that is lowest in it. Open shells are unrestricted, and so is a singlet saddle, pair's complex or molecule with a partly filled d shell, where ωB97X-D3(BJ) finds that lower. Those states were tested for stability only in that functional, from which the others start. The d⁰ molecules of Cr, Ru and Os were tested too, unless a doubt says otherwise, but are taken as open shells only where all four functionals prefer that by 8 kJ/mol or more, since exact exchange favours it. Other singlet molecules are restricted and untested. r²SCAN has no exact exchange, and usually puts barriers too low. Spin–orbit coupling is left out, but for the levels of free O, OH and halogen atoms, which are from separate first-order PBE0 runs in our DFT code.", "thermal_terms": "Ideal gases at 1 bar, of rigid rotors with unscaled harmonic vibrations, each in one conformer. The entropy of modes under about 100 cm⁻¹ is damped by Grimme's formula. All the methods share these terms."}, "known_errors": ["Against measurements on small molecules, ωB97M-V missed three of our five marks. Its reaction enthalpies are off by 7 kJ/mol on average (8%) in 27 cases with no transition metal, which passed, and by 20 (24%) in 14 with one, which missed. Its 16 rates of abstraction are off threefold on average, which passed. Its 12 other rates are off twentyfold, and their changes between like cases by 106%, which missed. The worst are its only two of transition metals: Ti(NMe2)4 with NH3 is ten million times too slow, for no known reason, and Fe(CO)4 with H2, which changes spin, 20,000 times too fast. Its 20 activation energies are off by 7 kJ/mol (42%), which missed. In that order CCSD(T), which lacks that Ti case, is off by 6%, 16%, elevenfold, eightfold and 21%. Four more cases have no calculated rate. Nearly all the rates are of silanes and germanes, and none is of Mo, W, Ru, Rh or Ir, nor of an exchange between centres, a silylation, an addition to an oxo or a transfer of O.", "In 47 random cases with a rate, most of them small, a separate search from other random starts gave one over ten times higher in 1 (2%), by 300,000 times, and over ten times lower in 2.", "DFT refines only the potential's lowest saddle for a stage, unless that fails. "], "molecules": {"Pt(CH3)3Cp": {"spin": "singlet", "reacting_bonds": ["Pt–C 2.05 Å, order 0.94"], "charges_e": ["Pt +0.49"], "dipole_D": 1.34, "symmetry_number": 1}, "SiCl2": {"spin": "singlet", "dipole_D": 0.89, "symmetry_number": 2}, "Pt(SiCl2CH3)(CH3)2Cp": {"spin": "singlet", "reacting_bonds": ["Pt–Si 2.25 Å, order 0.94", "Si–C 1.85 Å, order 1.18"], "charges_e": ["Pt +0.40", "Si +0.25"], "dipole_D": 3.05, "symmetry_number": 1}}, "the_parted_bond_in_the_product": "Pt–C 3.59 Å, order 0.00", "reaction_enthalpy_at_298_K_kJ_mol": {"ωB97M-V": -294.8, "PW6B95-D3(BJ)": -294.9, "PBE0-D3(BJ)": -309.1, "r²SCAN-D4": -306.4, "range": "14.3 kJ/mol, 5% of their mean size", "signs": "agree"}, "of_which_zero_point_kJ_mol": 7.6, "reaction_entropy_at_298_K_J_mol_K": -198.3, "ωB97M-V_reaction_free_energy_at_1_bar_kJ_mol": {"100 °C": -220.4, "200 °C": -200.2, "300 °C": -180.1, "400 °C": -160.2}, "paths": [{"whole_spin": "singlet", "tries": 304, "path": "The lowest found, which DFT didn't confirm whole, so it has no rate. A lower one may exist.", "another_search": "Those tries were in two searches, of which the other found no path.", "stages": [{"no_saddle_in_DFT": "The potential has one between the reactants' complex and the product. DFT converged one from it, but its descents didn't reach those minima.", "electronic_energy_of_the_potentials_saddle_over_the_free_reactants_kJ_mol": {"ωB97M-V": 107.4, "PW6B95-D3(BJ)": 74.5, "PBE0-D3(BJ)": 62.3, "r²SCAN-D4": 40.9, "range": "66.5 kJ/mol, 93% of their mean size", "signs": "agree"}}]}], "run_times": ["search over shapes, conformers and spins, with the learned potential OrbMol-v2, 2 runs (3 to 23 atoms): 10 to 211 s each on 4 vCPUs (AMD EPYC).", "ωB97X-D3(BJ) relaxations and vibrations, and single points in four functionals, in PySCF (23 atoms): 1,538 s on 8 vCPUs (AMD EPYC).", "ωB97X-D3(BJ) relaxations and vibrations, and single points in four functionals, in PySCF (3 atoms): 74 s on 4 vCPUs (AMD EPYC).", "search over shapes, conformers and spins, with the learned potential OrbMol-v2 (26 atoms): 221 s on 16 vCPUs (AMD EPYC).", "ωB97X-D3(BJ) relaxations and vibrations, and single points in four functionals, in PySCF (26 atoms): 4,854 s on 16 vCPUs (AMD EPYC).", "search for a reaction's path, with the learned potential OrbMol-v2, 2 runs (26 atoms): 2,196 to 2,888 s each on 16 vCPUs (AMD EPYC).", "ωB97X-D3(BJ) saddle search and vibrations, and single points in four functionals, in PySCF (26 atoms): 29,359 s on 16 vCPUs (AMD EPYC)."]}